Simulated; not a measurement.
{"series": "The 180° wall on (21-30), an IDB* with a kink every 2½ cells, whose step moves those kinks, in AlN alloyed with Ga, in arrangement 1", "what_changes": "the share of its Al that is replaced", "about": "These values are gathered from the members' own records, and the series may have further members that aren't given here. A pair of members is compared in the methods that have both. The methods disagree on it if two put it in opposite orders, each by more than any stated margin, and it's otherwise too close to tell if one is within that margin. Signs are counted likewise. A percentage is null where the mean size is within the margin. Agreement between methods doesn't show that they're right.", "quantities": [{"quantity": "the wall's energy, in mJ/m²", "methods_and_checks": ["Plane-wave PAW DFT at 0 K in the DFT code. The structures are r²SCAN+rVV10's, and the other methods are single points on those, scaled to their own lattices. No directly measured wall energy was found to check these against."], "members": [{"member": "8.3%", "r²SCAN+rVV10": 310.0, "r²SCAN": 295.0, "PBEsol": 302.0, "LDA": 319.0, "HSE06": 298.0}, {"member": "16.7%", "r²SCAN+rVV10": 315.0, "r²SCAN": 300.0, "PBEsol": 306.0, "LDA": 324.0, "HSE06": 302.0}, {"member": "25.0%", "r²SCAN+rVV10": 320.0, "r²SCAN": 304.0, "PBEsol": 310.0, "LDA": 328.0, "HSE06": 305.0}, {"member": "33.3%", "r²SCAN+rVV10": 340.0, "r²SCAN": 323.0, "PBEsol": 326.0, "LDA": 346.0, "HSE06": 323.0}, {"member": "41.7%", "r²SCAN+rVV10": 342.0, "r²SCAN": 325.0, "PBEsol": 327.0, "LDA": 347.0, "HSE06": 323.0}, {"member": "50.0%", "r²SCAN+rVV10": 348.0, "r²SCAN": 331.0, "PBEsol": 332.0, "LDA": 353.0, "HSE06": 328.0}, {"member": "58.3%", "r²SCAN+rVV10": 366.0, "r²SCAN": 348.0, "PBEsol": 347.0, "LDA": 370.0, "HSE06": 344.0}, {"member": "66.7%", "r²SCAN+rVV10": 370.0, "r²SCAN": 352.0, "PBEsol": 350.0, "LDA": 373.0, "HSE06": 347.0}, {"member": "75.0%", "r²SCAN+rVV10": 374.0, "r²SCAN": 355.0, "PBEsol": 352.0, "LDA": 376.0, "HSE06": 349.0}, {"member": "83.3%", "r²SCAN+rVV10": 388.0, "r²SCAN": 369.0, "PBEsol": 364.0, "LDA": 389.0, "HSE06": 363.0}, {"member": "91.7%", "r²SCAN+rVV10": 387.0, "r²SCAN": 368.0, "PBEsol": 361.0, "LDA": 388.0, "HSE06": 361.0}], "agreement": {"margin": 10.0, "all methods": {"on_each_member's_sign": {"agree": 11, "disagree": 0}, "on_each_pair's_order": {"agree": 44, "disagree": 0, "too_close_to_tell": 11}}, "r²SCAN against r²SCAN+rVV10": {"on_each_member's_sign": {"agree": 11, "disagree": 0}, "on_each_pair's_order": {"agree": 45, "disagree": 0, "too_close_to_tell": 10}, "mean_difference": -17.3, "mean_absolute_difference_as_percent_of_the_mean_size": 4.9, "mean_absolute_difference_in_changes_between_members_as_percent_of_their_mean_size": 5.2}, "PBEsol against r²SCAN+rVV10": {"on_each_member's_sign": {"agree": 11, "disagree": 0}, "on_each_pair's_order": {"agree": 44, "disagree": 0, "too_close_to_tell": 11}, "mean_difference": -16.6, "mean_absolute_difference_as_percent_of_the_mean_size": 4.7, "mean_absolute_difference_in_changes_between_members_as_percent_of_their_mean_size": 21.9}, "LDA against r²SCAN+rVV10": {"on_each_member's_sign": {"agree": 11, "disagree": 0}, "on_each_pair's_order": {"agree": 45, "disagree": 0, "too_close_to_tell": 10}, "mean_difference": 4.82, "mean_absolute_difference_as_percent_of_the_mean_size": 1.4, "mean_absolute_difference_in_changes_between_members_as_percent_of_their_mean_size": 10.5}, "HSE06 against r²SCAN+rVV10": {"on_each_member's_sign": {"agree": 11, "disagree": 0}, "on_each_pair's_order": {"agree": 45, "disagree": 0, "too_close_to_tell": 10}, "mean_difference": -19.7, "mean_absolute_difference_as_percent_of_the_mean_size": 5.6, "mean_absolute_difference_in_changes_between_members_as_percent_of_their_mean_size": 17.6}}}]}